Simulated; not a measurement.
{"formula": "HfZrRh6", "space_group": "P4/mmm", "property": "plasma frequency and Fermi velocity", "method": {"name": "r²SCAN", "program": "The DFT code and BoltzTraP2 26.3.1", "known_error": "In our tests on 28 metals, its plasma frequencies missed the measured ones by 13% in the median and were mostly too high, most of all in the magnets Fe and FeSn, at 1.7 and 2.6 times the measured."}, "notes": ["BoltzTraP2 interpolated the bands from 14520 irreducible k-points. The sums over the Fermi surface are at 300 K, without spin–orbit coupling. The plasma frequency is Drude's, unscreened. All electrons are taken to have one mean free path λ, which isn't calculated. Correlations that make electrons heavier are left out."], "values": {"plasma_frequency_eV": 5.61, "rms_fermi_velocity_1e5_m_per_s": 5.01, "resistivity_times_mean_free_path_1e-16_ohm_m2": 8.53, "lowest_plasma_frequency_eV": 5.56, "highest_plasma_frequency_eV": 5.63, "resistivity_times_mean_free_path_along_best_axis_1e-16_ohm_m2": 8.37, "resistivity_times_mean_free_path_along_worst_axis_1e-16_ohm_m2": 8.61}, "structure": {"cell": {"a": 5.549, "c": 3.921}, "sites": [["Hf", "1a", 0, 0, 0], ["Zr", "1c", 0.5, 0.5, 0], ["Rh", "2f", 0, 0.5, 0], ["Rh", "4k", 0.2485, 0.2485, 0.5]], "relaxed_in": "r²SCAN", "starting_structure": "a guess, made by putting other elements into another crystal's structure, and relaxing or resizing it with learned potentials"}, "ground_state": {"method": "r²SCAN", "program": "dft", "energy_above_hull_meV_per_atom": 0, "magnetic_order": "none"}, "notes_on_the_results": {"notes": ["The plasma frequency is 5.63 eV in the ab plane and 5.56 along c, with a root mean square of 5.61. On their own k-mesh, these sums have 0.72 states per eV and atom at the Fermi level.", "The resistivity times λ is 8.61 × 10⁻¹⁶ Ω m² in the ab plane and 8.37 along c, with a harmonic mean of 8.53."]}, "run_times": {"this_property": ["r²SCAN single point with band energies, 2 runs (8 atoms, 350 k-points): 14 s (bands at 70 k-points) and 21 s (bands at 180 k-points) on 4 vCPUs (AMD EPYC).", "r²SCAN single point with band energies, 30 runs (8 atoms, 350 k-points): from 11 s (bands at 420 k-points) to 24 s (bands at 1,117 k-points) on 16 vCPUs (AMD EPYC), summing to 8.6 min.", "BoltzTraP2, band interpolation and Boltzmann transport, 5 runs (8 atoms): from 5 s (8 bands, 70 irreducible k-points) to 65 s (9 bands, 2,652 irreducible k-points) on 4 vCPUs (AMD EPYC), summing to 1.8 min.", "BoltzTraP2, band interpolation and Boltzmann transport, 2 runs (8 atoms, 9 bands): 4.3 min (7,056 irreducible k-points) and 20 min (14,520 irreducible k-points) on 32 vCPUs.", "Together these used 15 vCPU-hours."]}}